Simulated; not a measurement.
{"material": "In", "structure_type": "space group I4/mmm", "space_group": "I4/mmm (139)", "method": "Plane-wave PAW DFT in our DFT code, on a perfect, fully ordered crystal. r²SCAN, PBEsol and RPBE each relaxed it at 0 K within its space group, and searched its primitive cell for a lower electronic or magnetic state. Each keeps its own lattice. The main method is r²SCAN, whose lattice and moments any further method takes, with no such search. Spin–orbit coupling is left out unless it's named. The values are thermal means at 295 K over the interpolated bands' Fermi surface, of both spins. ρλ is the resistivity times the mean free path if every state has the same path, and at equal specularity and reflection a lower one usually means that walls and grain boundaries cost less. Its mean is that of the mean conductivity. The ballistic conductance is per area of the named plane. Sheets are counted in the double-zone scheme where the space group sticks bands together. VASP's values are at 0 K, by linear tetrahedra on its own bands. These values have no lab check of their own.", "conventional_cell_by_method": {"r²SCAN": {"a_A": 3.2317, "c_A": 5.0327}, "PBEsol": {"a_A": 3.2234, "c_A": 4.9209}, "RPBE": {"a_A": 3.4027, "c_A": 4.9726}}, "primitive_cell_in_r²SCAN": {"vectors_A": [[-1.6159, 1.6159, 2.5163], [1.6159, -1.6159, 2.5163], [1.6159, 1.6159, -2.5163]], "fractional_sites": [["In", 0.0, 0.0, 0.0]]}, "by_method": {"r²SCAN": {"rho_lambda_1e-16_ohm_m2": {"along a": 7.54, "along c": 7.09, "mean": 7.39}, "ballistic_conductance_1e15_S_m2": {"(001)": 1.08, "(100)": 0.965, "(110)": 1.04, "(101)": 1.02, "(111)": 1.02, "mean over all planes": 1.02}, "area_of_both_spins_per_A2": 41.4, "mean_speed_1e5_m_s": 17.1, "states_per_eV_and_atom": 0.402}, "PBEsol": {"rho_lambda_1e-16_ohm_m2": {"along a": 7.45, "along c": 7.04, "mean": 7.31}, "ballistic_conductance_1e15_S_m2": {"(001)": 1.08, "(100)": 0.978, "(110)": 1.05, "(101)": 1.03, "(111)": 1.03, "mean over all planes": 1.03}, "area_of_both_spins_per_A2": 41.8, "mean_speed_1e5_m_s": 16.5, "states_per_eV_and_atom": 0.41}, "RPBE": {"rho_lambda_1e-16_ohm_m2": {"along a": 8.04, "along c": 7.98, "mean": 8.02}, "ballistic_conductance_1e15_S_m2": {"(001)": 0.963, "(100)": 0.904, "(110)": 0.956, "(101)": 0.943, "(111)": 0.927, "mean over all planes": 0.935}, "area_of_both_spins_per_A2": 38.1, "mean_speed_1e5_m_s": 15.1, "states_per_eV_and_atom": 0.475}, "r²SCAN with spin–orbit coupling": {"rho_lambda_1e-16_ohm_m2": {"along a": 7.68, "along c": 7.2, "mean": 7.52}, "ballistic_conductance_1e15_S_m2": {"(001)": 1.06, "(100)": 0.946, "(110)": 1.02, "(101)": 0.997, "(111)": 1.0, "mean over all planes": 0.998}, "area_of_both_spins_per_A2": 40.7, "mean_speed_1e5_m_s": 17.0, "states_per_eV_and_atom": 0.399}, "LAK": {"rho_lambda_1e-16_ohm_m2": {"along a": 7.55, "along c": 6.87, "mean": 7.31}, "ballistic_conductance_1e15_S_m2": {"(001)": 1.1, "(100)": 0.966, "(110)": 1.04, "(101)": 1.02, "(111)": 1.03, "mean over all planes": 1.03}, "area_of_both_spins_per_A2": 41.8, "mean_speed_1e5_m_s": 17.5, "states_per_eV_and_atom": 0.397}, "TASK": {"rho_lambda_1e-16_ohm_m2": {"along a": 7.52, "along c": 7.22, "mean": 7.42}, "ballistic_conductance_1e15_S_m2": {"(001)": 1.06, "(100)": 0.965, "(110)": 1.04, "(101)": 1.01, "(111)": 1.02, "mean over all planes": 1.01}, "area_of_both_spins_per_A2": 41.2, "mean_speed_1e5_m_s": 18.4, "states_per_eV_and_atom": 0.373}, "HSE06": {"rho_lambda_1e-16_ohm_m2": {"along a": 7.45, "along c": 7.12, "mean": 7.34}, "ballistic_conductance_1e15_S_m2": {"(001)": 1.08, "(100)": 0.977, "(110)": 1.04, "(101)": 1.02, "(111)": 1.03, "mean over all planes": 1.02}, "area_of_both_spins_per_A2": 41.7, "mean_speed_1e5_m_s": 18.3, "states_per_eV_and_atom": 0.377}, "r²SCAN in VASP": {"rho_lambda_1e-16_ohm_m2": {"along a": 7.61, "along c": 7.13, "mean": 7.45}, "ballistic_conductance_1e15_S_m2": {"(001)": 1.07, "(100)": 0.956, "(110)": 1.02, "(101)": 1.01, "(111)": 1.01, "mean over all planes": 1.01}, "area_of_both_spins_per_A2": 41.1, "mean_speed_1e5_m_s": 17.2, "states_per_eV_and_atom": 0.4}}, "mean_rho_lambda": {"range_across_methods_as_percent_of_their_mean": 9.6, "over_copper's_in_the_same_functional": {"r²SCAN": 1.12, "PBEsol": 1.12, "RPBE": 1.16, "r²SCAN with spin–orbit coupling": 1.14, "LAK": 1.11, "TASK": 1.13, "HSE06": 1.11, "r²SCAN in VASP": 1.13}}, "sheets_in_r²SCAN_at_0_K_with_at_least_1_percent_of_the_area": [{"copies": 1, "form": "closed, around holes", "percent_of_the_area": 88.0, "mean_speed_1e5_m_s": 17.5}, {"copies": 1, "form": "closed, around electrons", "percent_of_the_area": 12.0, "mean_speed_1e5_m_s": 14.2}], "percent_of_the_projected_states_within_0.1_eV_of_the_Fermi_level_in_r²SCAN": {"In s": 30, "In p": 68, "In d": 2}, "run_times": ["r²SCAN relaxation of the crystal, with a search for lower electronic states, in our DFT code (1 atoms): 131 s on 32 vCPUs (Intel Xeon).", "PBEsol relaxation of the crystal, with a search for lower electronic states, in our DFT code (1 atoms): 42 s on 32 vCPUs (AMD EPYC).", "RPBE relaxation of the crystal, with a search for lower electronic states, in our DFT code (1 atoms): 56 s on 32 vCPUs (AMD EPYC).", "r²SCAN Fermi surface, in our DFT code (1 atoms): 10 s on 16 vCPUs (AMD EPYC).", "PBEsol Fermi surface, in our DFT code (1 atoms): 8 s on 16 vCPUs (Intel Xeon).", "RPBE Fermi surface, in our DFT code (1 atoms): 5 s on 16 vCPUs (AMD EPYC).", "r²SCAN with spin–orbit coupling Fermi surface, in our DFT code (1 atoms): 8 s on 16 vCPUs (AMD EPYC).", "LAK Fermi surface, in our DFT code (1 atoms): 12 s on 16 vCPUs (Intel Xeon).", "TASK Fermi surface, in our DFT code (1 atoms): 5 s on 16 vCPUs (AMD EPYC).", "HSE06 Fermi surface, in our DFT code (1 atoms): 8 s on 16 vCPUs (AMD EPYC)."]}